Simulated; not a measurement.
{"material": "C2/m Al₂O₃(100) on F-43m SiGe(110)", "family": "junctions of semiconductors and insulators", "design": {"substrate": "SiGe", "film": "Al2O3 C2/m", "fit": 1}, "method": "One abrupt interface between two stoichiometric slabs in vacuum, at 0 K, with the film strained to the substrate. Indices are on the axes of each space group's standard setting. Each crystal was relaxed beforehand in r²SCAN+rVV10 in VASP. The learned potential PET-MAD ranked its faces and endings, and with D3 chose the arrangement, and but for magnetic metals and some other magnets set the film's thinning and inner displacements and each slab's far face, which DFT holds as they are. r²SCAN+rVV10 in our DFT code (PAW, 480 eV, dipole correction) relaxed up to 6 Å on each side of the interface, and the same atoms of each slab alone, for up to three pairs of endings. The values are those of the pair with the highest work of separation less the cost of its two cuts, which is the potential's less what the bare slabs gain in DFT. Band edges are those of the unstrained bulk crystals in HSE06, plus any spin–orbit shift from r²SCAN in VASP, lined up by the atoms' potentials in each slab's middle, and followed to the interface along any field there.", "check_against_measurements": {"summary": "The valence offsets were compared with published measurements on 103 pairs, whatever face was measured, and the conduction offsets on 40, many of them derived from measured gaps. They were 0.91 and 0.93 eV off (root mean square). Half of the valence offsets were within 0.38 eV, but 19 missed by over 1 eV, and the worst by 3.9 eV. Sorted afterwards, those with a face that is said to be made neutral by a partly filled plane, or with a warning of a field, did no better than predicting no change, and those with a gap of over 6 eV were about 1.2 eV off. The work and the dipole are unchecked. About a fifth of the library was added after this comparison: most of its magnets, ordered alloys and semimetals, every crystal of over 24 atoms, and those with Pr, Nd or a noble gas.", "properties": {"valence offset": {"bar": "missed, with a mean error in a change of 0.92 eV, against a bar of 0.35 and 1.76 for predicting no change", "least_change_taken_as_resolved": "0.95 eV"}, "conduction offset": {"bar": "missed, with a mean error in a change of 0.70 eV, against a bar of 0.35 and 1.42 for predicting no change", "least_change_taken_as_resolved": "0.95 eV"}}}, "known_limit": "Our DFT code often warns that a k-mesh, which is shifted off Γ, lacks the crystal's symmetry. For 107 bulk crystals with that warning, the HSE06 gaps were within 0.1 eV of VASP's. Its effect on the slabs is untested.", "warnings": ["Nothing tests how far the two crystals would react in time, or whether this interface could be grown. Other faces, endings or oxygen contents can give very different values."], "caution": "Some of these results are doubtful; see the notes after them.", "substrate": {"formula": "SiGe", "space_group": "F-43m", "lattice_lengths_A": [5.53, 5.53, 5.53], "face": "(110)", "cells_in_the_ending": 1, "outer_planes_before_relaxing": "SiGe, SiGe at 2.0 Å", "on_the_relaxed_bare_face": "each element's outermost atom lies at a depth of 0.0 Å for Ge and 0.8 Å for Si", "hse06_gap_eV": 1.01, "r2scan_rvv10_gap_without_spin_orbit_coupling_eV": 0.72, "spin_orbit_coupling_included": true, "bare_ionisation_energy_eV": 5.11, "bare_electron_affinity_eV": 4.1}, "film": {"formula": "Al2O3", "space_group": "C2/m", "lattice_lengths_A": [11.754, 2.903, 5.61], "face": "(100)", "cells_in_the_ending": 1, "outer_planes_before_relaxing": "AlO₂, Al at 0.9 Å, O₂ at 2.0 Å", "on_the_relaxed_bare_face": "each element's outermost atom lies at a depth of 0.0 Å for O and 0.2 Å for Al", "note": "The lattice lengths are the unstrained crystal's, and the bare levels the strained film's.", "hse06_gap_eV": 6.64, "r2scan_rvv10_gap_without_spin_orbit_coupling_eV": 5.57, "spin_orbit_coupling_included": false, "bare_ionisation_energy_eV": 7.93, "bare_electron_affinity_eV": 1.29}, "fit": "4 cells of Al₂O₃(100) on 3 of SiGe(110), with [001] along [001], in 64.9 Å² and 238 atoms; the film is strained by +1.0% and −1.4% in the plane and +0.4% along its normal", "values": {"valence_offset_eV": -3.6, "conduction_offset_eV": 2.03, "work_of_separation_J_per_m2": 0.29, "shortest_distance_across_A": 1.71, "interface_dipole_eV": -0.78, "alignment": "straddling (type I), with the lower conduction edge in SiGe and the higher valence edge in SiGe"}, "standard_errors": {}, "definitions": {"valence_offset_eV": "The film's valence edge less the substrate's.", "conduction_offset_eV": "The film's conduction edge less the substrate's.", "work_of_separation_J_per_m2": "The energy to part the interface into two relaxed slabs, with the film still strained.", "shortest_distance_across_A": "The shortest distance between an atom of the substrate and one of the film.", "interface_dipole_eV": "How far joining raises the film's levels against the substrate's, from where a common vacuum level puts them."}, "search": ["the learned potential PET-MAD, with D3's dispersion, relaxed 32 placings, and has a work of separation of 0.34 J/m² for this one", "SiGe ends, before relaxing and in one cell of its face, in SiGe, SiGe at 2.0 Å", "Al₂O₃ ends, before relaxing and in one cell of its face, in AlO₂, Al at 0.9 Å, O₂ at 2.0 Å", "the far face of SiGe, away from the interface, is capped with hydrogen, which the count of atoms includes"], "other_endings": [], "bonding": "shortest distance across 1.71 Å (O–Si, the film's atom first); contacts within 1.17 times their covalent radii and 0.7 Å of both atoms' shortest: O–Si 1.5 per nm² at 1.71 Å, Al–Ge 3.1 per nm² at 2.62–2.63 Å", "structure": {"cell_A": [[0.0, 5.53, 0.0], [-11.732, 0.0, 0.0], [0.0, 0.0, 60.48]], "symbols": "Ge Si Ge Si Ge Si Ge Si Ge Si Ge Si Ge Si Ge Si Ge Si Ge Si Ge Si Ge Si H H Ge Si Ge Si Ge Si Ge Si Ge Si Ge Si Ge Si Ge Si Ge Si Ge Si Ge Si Ge Si H H Ge Si Ge Si Ge Si Ge Si Ge Si Ge Si Ge Si Ge Si Ge Si Ge Si Ge Si Ge Si H H O O Al Al O O Al Al O O O O Al Al O O Al Al O O O O Al Al O O Al Al O O O O Al Al O O Al Al O O O O Al Al O O Al Al O O O O Al Al O O Al Al O O O O Al Al O O Al Al O O O O Al Al O O Al Al O O O O Al Al O O Al Al O O O O Al Al O O Al Al O O O O Al Al O O Al Al O O O O Al Al O O Al Al O O O O Al Al O O Al Al O O O O Al Al O O Al Al O O O O Al Al O O Al Al O O O O Al Al O O Al Al O O", "substrate_atoms": 78, "positions_from_the_learned_potential_A": [[-5.86, 2.75, 8.27], [-3.9, 1.4, 8.25], [-7.81, 0.0, 10.19], [-5.86, 4.15, 10.19], [-5.86, 2.77, 12.14], [-7.82, 1.38, 12.14], [-7.82, 0.0, 14.1], [-5.87, 4.15, 14.1], [-5.87, 2.77, 16.05], [-7.82, 1.38, 16.05], [-7.82, 5.53, 18.01], [-5.87, 4.15, 18.01], [-5.87, 2.77, 19.96], [-7.82, 1.38, 19.96], [-7.82, 0.0, 21.92], [-5.87, 4.15, 21.92], [-5.87, 2.77, 23.87], [-7.82, 1.38, 23.87], [-7.79, 0.0, 25.84], [-5.87, 4.1, 25.92], [-5.87, 2.8, 28.01], [-7.77, 1.35, 27.82], [-7.8, 0.1, 29.85], [-5.87, 4.24, 30.04], [-5.86, 3.64, 7.02], [-3.9, 0.52, 7.05], [-1.95, 2.75, 8.27], [-11.72, 1.4, 8.25], [-3.9, 0.0, 10.19], [-1.95, 4.15, 10.19], [-1.95, 2.77, 12.14], [-3.91, 1.38, 12.14], [-3.91, 0.0, 14.1], [-1.96, 4.15, 14.1], [-1.96, 2.77, 16.05], [-3.91, 1.38, 16.05], [-3.91, 5.53, 18.01], [-1.96, 4.15, 18.01], [-1.96, 2.77, 19.96], [-3.91, 1.38, 19.96], [-3.91, 0.0, 21.92], [-1.96, 4.15, 21.92], [-1.96, 2.77, 23.87], [-3.91, 1.38, 23.87], [-3.95, 0.0, 25.84], [-1.98, 4.16, 25.82], [-1.99, 2.69, 27.72], [-3.98, 1.36, 27.82], [-3.95, 0.11, 29.84], [-2.02, 4.44, 29.29], [-1.95, 3.64, 7.02], [-11.72, 0.52, 7.05], [-9.77, 2.75, 8.27], [-7.81, 1.4, 8.25], [-11.72, 0.0, 10.19], [-9.77, 4.15, 10.19], [-9.77, 2.77, 12.14], [-11.73, 1.38, 12.14], [0.0, 0.0, 14.1], [-9.78, 4.15, 14.1], [-9.78, 2.77, 16.05], [0.0, 1.38, 16.05], [0.0, 5.53, 18.01], [-9.78, 4.15, 18.01], [-9.78, 2.77, 19.96], [0.0, 1.38, 19.96], [0.0, 0.0, 21.92], [-9.78, 4.15, 21.92], [-9.78, 2.77, 23.87], [0.0, 1.38, 23.87], [-0.0, 5.52, 25.8], [-9.76, 4.16, 25.82], [-9.75, 2.69, 27.72], [-0.01, 1.36, 27.76], [-0.0, 0.0, 29.71], [-9.73, 4.43, 29.3], [-9.77, 3.64, 7.02], [-7.81, 0.52, 7.05], [-1.51, 0.08, 53.46], [-1.51, 3.2, 53.44], [-0.04, 4.41, 53.21], [-1.51, 1.64, 52.6], [-0.04, 1.62, 51.6], [-0.04, 4.44, 51.39], [-1.51, 4.4, 50.44], [-0.04, 1.72, 49.71], [-1.51, 2.87, 49.63], [-1.51, 0.38, 49.51], [-0.04, 1.55, 47.77], [-2.97, 4.58, 47.63], [-1.51, 0.21, 47.6], [-0.04, 3.04, 46.8], [-1.51, 3.0, 45.83], [-1.51, 0.33, 45.74], [-0.04, 0.29, 44.77], [-1.51, 3.13, 43.96], [-0.04, 4.29, 43.94], [-2.97, 1.79, 43.8], [-1.51, 2.95, 42.04], [-1.51, 0.45, 41.9], [-0.04, 1.61, 41.88], [-1.51, 4.45, 41.07], [-0.04, 4.4, 40.1], [-0.04, 1.74, 40.01], [-1.51, 1.69, 39.04], [-0.04, 4.53, 38.24], [-1.51, 0.16, 38.21], [-1.51, 3.19, 38.07], [-0.04, 4.36, 36.35], [-3.01, 1.87, 36.17], [-1.51, 3.02, 36.18], [-0.04, 0.34, 35.47], [-1.5, 0.33, 34.5], [-1.5, 3.15, 34.33], [-2.93, 3.15, 33.32], [-1.44, 0.37, 32.7], [-2.84, 1.63, 32.46], [-2.86, 4.68, 32.45], [-4.44, 0.08, 53.46], [-4.44, 3.2, 53.44], [-2.97, 4.41, 53.21], [-4.44, 1.64, 52.6], [-2.97, 1.62, 51.6], [-2.97, 4.44, 51.39], [-4.44, 4.4, 50.44], [-2.97, 1.72, 49.71], [-4.44, 2.87, 49.63], [-4.44, 0.38, 49.51], [-2.97, 1.55, 47.77], [-5.91, 4.58, 47.63], [-4.44, 0.21, 47.6], [-2.97, 3.04, 46.8], [-4.44, 3.0, 45.83], [-4.44, 0.33, 45.74], [-2.97, 0.29, 44.77], [-4.44, 3.13, 43.96], [-2.97, 4.29, 43.94], [-5.91, 1.79, 43.8], [-4.44, 2.95, 42.04], [-4.44, 0.45, 41.9], [-2.97, 1.61, 41.88], [-4.44, 4.45, 41.07], [-2.97, 4.4, 40.1], [-2.97, 1.74, 40.01], [-4.44, 1.69, 39.04], [-2.97, 4.53, 38.24], [-4.44, 0.16, 38.21], [-4.44, 3.19, 38.07], [-3.0, 4.35, 36.31], [-5.91, 1.84, 36.11], [-4.46, 3.02, 36.12], [-3.0, 0.33, 35.38], [-4.42, 0.25, 34.33], [-4.49, 3.1, 34.16], [-5.9, 2.86, 33.13], [-4.21, 0.42, 32.46], [-5.9, 1.22, 32.42], [-5.87, 3.93, 31.72], [-7.37, 0.08, 53.46], [-7.37, 3.2, 53.44], [-5.91, 4.41, 53.21], [-7.37, 1.64, 52.6], [-5.91, 1.62, 51.6], [-5.91, 4.44, 51.39], [-7.37, 4.4, 50.44], [-5.91, 1.72, 49.71], [-7.37, 2.87, 49.63], [-7.37, 0.38, 49.51], [-5.91, 1.55, 47.77], [-8.84, 4.58, 47.63], [-7.37, 0.21, 47.6], [-5.91, 3.04, 46.8], [-7.37, 3.0, 45.83], [-7.37, 0.33, 45.74], [-5.91, 0.29, 44.77], [-7.37, 3.13, 43.96], [-5.91, 4.29, 43.94], [-8.84, 1.79, 43.8], [-7.37, 2.95, 42.04], [-7.37, 0.45, 41.9], [-5.91, 1.61, 41.88], [-7.37, 4.45, 41.07], [-5.91, 4.4, 40.1], [-5.91, 1.74, 40.01], [-7.37, 1.69, 39.04], [-5.91, 4.53, 38.24], [-7.37, 0.16, 38.21], [-7.37, 3.19, 38.07], [-5.91, 4.35, 36.28], [-8.8, 1.88, 36.17], [-7.35, 3.02, 36.12], [-5.91, 0.3, 35.27], [-7.39, 0.25, 34.32], [-7.32, 3.11, 34.15], [-8.87, 3.16, 33.32], [-7.61, 0.43, 32.45], [-8.97, 1.63, 32.46], [-8.96, 4.68, 32.44], [-10.31, 0.08, 53.46], [-10.31, 3.2, 53.44], [-8.84, 4.41, 53.21], [-10.3, 1.64, 52.6], [-8.84, 1.62, 51.6], [-8.84, 4.44, 51.39], [-10.31, 4.4, 50.44], [-8.84, 1.72, 49.71], [-10.31, 2.87, 49.63], [-10.31, 0.38, 49.51], [-8.84, 1.55, 47.77], [-0.04, 4.58, 47.63], [-10.31, 0.21, 47.6], [-8.84, 3.04, 46.8], [-10.31, 3.0, 45.83], [-10.3, 0.33, 45.74], [-8.84, 0.29, 44.77], [-10.3, 3.13, 43.96], [-8.84, 4.29, 43.94], [-0.04, 1.79, 43.8], [-10.31, 2.95, 42.04], [-10.31, 0.45, 41.9], [-8.84, 1.61, 41.88], [-10.31, 4.45, 41.07], [-8.84, 4.4, 40.1], [-8.84, 1.74, 40.01], [-10.3, 1.69, 39.04], [-8.84, 4.53, 38.24], [-10.3, 0.16, 38.21], [-10.3, 3.19, 38.07], [-8.81, 4.36, 36.31], [-0.04, 1.88, 36.25], [-10.3, 3.02, 36.18], [-8.81, 0.33, 35.38], [-10.32, 0.33, 34.5], [-10.31, 3.15, 34.33], [-0.04, 3.14, 33.35], [-10.37, 0.38, 32.69], [-0.04, 1.59, 32.5], [-0.04, 4.68, 32.51]], "relaxed_positions_A": [[-5.86, 2.75, 8.27], [-3.9, 1.4, 8.25], [-7.81, 0.0, 10.19], [-5.86, 4.15, 10.19], [-5.86, 2.77, 12.14], [-7.82, 1.38, 12.14], [-7.82, 0.0, 14.1], [-5.87, 4.15, 14.1], [-5.87, 2.77, 16.05], [-7.82, 1.38, 16.05], [-7.82, 5.53, 18.01], [-5.87, 4.15, 18.01], [-5.87, 2.77, 19.96], [-7.82, 1.38, 19.96], [-7.82, 0.0, 21.92], [-5.87, 4.15, 21.92], [-5.87, 2.77, 23.87], [-7.82, 1.38, 23.87], [-7.79, -0.0, 25.83], [-5.87, 4.1, 25.91], [-5.87, 2.77, 27.97], [-7.77, 1.34, 27.8], [-7.78, 0.09, 29.83], [-5.87, 4.2, 29.96], [-5.86, 3.64, 7.02], [-3.9, 0.52, 7.05], [-1.95, 2.75, 8.27], [-11.72, 1.4, 8.25], [-3.9, 0.0, 10.19], [-1.95, 4.15, 10.19], [-1.95, 2.77, 12.14], [-3.91, 1.38, 12.14], [-3.91, 0.0, 14.1], [-1.96, 4.15, 14.1], [-1.96, 2.77, 16.05], [-3.91, 1.38, 16.05], [-3.91, 5.53, 18.01], [-1.96, 4.15, 18.01], [-1.96, 2.77, 19.96], [-3.91, 1.38, 19.96], [-3.91, 0.0, 21.92], [-1.96, 4.15, 21.92], [-1.96, 2.77, 23.87], [-3.91, 1.38, 23.87], [-3.94, 0.0, 25.83], [-1.98, 4.17, 25.82], [-1.99, 2.7, 27.75], [-3.96, 1.35, 27.8], [-3.96, 0.09, 29.83], [-1.97, 4.5, 29.24], [-1.95, 3.64, 7.02], [-11.72, 0.52, 7.05], [-9.77, 2.75, 8.27], [-7.81, 1.4, 8.25], [-11.72, 0.0, 10.19], [-9.77, 4.15, 10.19], [-9.77, 2.77, 12.14], [-11.73, 1.38, 12.14], [0.0, 0.0, 14.1], [-9.78, 4.15, 14.1], [-9.78, 2.77, 16.05], [0.0, 1.38, 16.05], [0.0, 5.53, 18.01], [-9.78, 4.15, 18.01], [-9.78, 2.77, 19.96], [0.0, 1.38, 19.96], [0.0, 0.0, 21.92], [-9.78, 4.15, 21.92], [-9.78, 2.77, 23.87], [0.0, 1.38, 23.87], [-0.0, 5.52, 25.8], [-9.76, 4.17, 25.82], [-9.74, 2.69, 27.74], [0.0, 1.4, 27.71], [0.01, 0.17, 29.76], [-9.76, 4.49, 29.23], [-9.77, 3.64, 7.02], [-7.81, 0.52, 7.05], [-1.51, 0.13, 53.45], [-1.51, 3.25, 53.43], [-0.04, 4.46, 53.2], [-1.51, 1.68, 52.59], [-0.04, 1.66, 51.58], [-0.04, 4.48, 51.38], [-1.51, 4.44, 50.42], [-0.04, 1.76, 49.7], [-1.51, 2.91, 49.62], [-1.51, 0.42, 49.5], [-0.04, 1.59, 47.76], [-2.97, 4.62, 47.61], [-1.51, 0.25, 47.59], [-0.04, 3.09, 46.78], [-1.51, 3.04, 45.81], [-1.51, 0.38, 45.72], [-0.04, 0.33, 44.75], [-1.51, 3.17, 43.95], [-0.04, 4.33, 43.92], [-2.97, 1.83, 43.78], [-1.51, 3.0, 42.03], [-1.51, 0.49, 41.89], [-0.04, 1.65, 41.86], [-1.51, 4.49, 41.06], [-0.04, 4.45, 40.09], [-0.04, 1.78, 40.0], [-1.51, 1.74, 39.03], [-0.04, 4.58, 38.23], [-1.51, 0.2, 38.2], [-1.51, 3.23, 38.06], [-0.04, 4.4, 36.34], [-3.01, 1.91, 36.16], [-1.52, 3.06, 36.16], [-0.04, 0.39, 35.44], [-1.5, 0.37, 34.49], [-1.51, 3.2, 34.32], [-2.94, 3.21, 33.3], [-1.44, 0.43, 32.68], [-2.84, 1.68, 32.45], [-2.85, 4.73, 32.43], [-4.44, 0.13, 53.45], [-4.44, 3.25, 53.43], [-2.97, 4.46, 53.2], [-4.44, 1.68, 52.59], [-2.97, 1.66, 51.58], [-2.97, 4.48, 51.38], [-4.44, 4.44, 50.42], [-2.97, 1.76, 49.7], [-4.44, 2.91, 49.62], [-4.44, 0.42, 49.5], [-2.97, 1.59, 47.76], [-5.91, 4.62, 47.61], [-4.44, 0.25, 47.59], [-2.97, 3.09, 46.78], [-4.44, 3.04, 45.81], [-4.44, 0.38, 45.72], [-2.97, 0.33, 44.75], [-4.44, 3.17, 43.95], [-2.97, 4.33, 43.92], [-5.91, 1.83, 43.78], [-4.44, 3.0, 42.03], [-4.44, 0.49, 41.89], [-2.97, 1.65, 41.86], [-4.44, 4.49, 41.06], [-2.97, 4.45, 40.09], [-2.97, 1.78, 40.0], [-4.44, 1.74, 39.03], [-2.97, 4.58, 38.23], [-4.44, 0.2, 38.2], [-4.44, 3.23, 38.06], [-3.01, 4.4, 36.3], [-5.91, 1.87, 36.09], [-4.47, 3.06, 36.09], [-3.0, 0.37, 35.36], [-4.41, 0.29, 34.3], [-4.49, 3.14, 34.14], [-5.9, 2.89, 33.09], [-4.2, 0.47, 32.42], [-5.9, 1.23, 32.4], [-5.87, 3.91, 31.64], [-7.37, 0.13, 53.45], [-7.37, 3.25, 53.43], [-5.91, 4.46, 53.2], [-7.37, 1.68, 52.59], [-5.91, 1.66, 51.58], [-5.91, 4.48, 51.38], [-7.37, 4.44, 50.42], [-5.91, 1.76, 49.7], [-7.37, 2.91, 49.62], [-7.37, 0.42, 49.5], [-5.91, 1.59, 47.76], [-8.84, 4.62, 47.61], [-7.37, 0.25, 47.59], [-5.91, 3.09, 46.78], [-7.37, 3.04, 45.81], [-7.37, 0.38, 45.72], [-5.91, 0.33, 44.75], [-7.37, 3.17, 43.95], [-5.91, 4.33, 43.92], [-8.84, 1.83, 43.78], [-7.37, 3.0, 42.03], [-7.37, 0.49, 41.89], [-5.91, 1.65, 41.86], [-7.37, 4.49, 41.06], [-5.91, 4.45, 40.09], [-5.91, 1.78, 40.0], [-7.37, 1.74, 39.03], [-5.91, 4.58, 38.23], [-7.37, 0.2, 38.2], [-7.37, 3.23, 38.06], [-5.91, 4.39, 36.26], [-8.8, 1.92, 36.16], [-7.35, 3.06, 36.09], [-5.91, 0.34, 35.23], [-7.4, 0.3, 34.3], [-7.32, 3.14, 34.13], [-8.87, 3.21, 33.29], [-7.62, 0.48, 32.42], [-8.98, 1.68, 32.43], [-8.97, 4.73, 32.42], [-10.31, 0.13, 53.45], [-10.31, 3.25, 53.43], [-8.84, 4.46, 53.2], [-10.31, 1.68, 52.59], [-8.84, 1.66, 51.58], [-8.84, 4.48, 51.38], [-10.31, 4.44, 50.42], [-8.84, 1.76, 49.7], [-10.31, 2.91, 49.62], [-10.31, 0.42, 49.5], [-8.84, 1.59, 47.76], [-0.04, 4.62, 47.61], [-10.31, 0.25, 47.59], [-8.84, 3.09, 46.78], [-10.31, 3.04, 45.81], [-10.31, 0.38, 45.72], [-8.84, 0.33, 44.75], [-10.31, 3.17, 43.95], [-8.84, 4.33, 43.92], [-0.04, 1.83, 43.78], [-10.31, 3.0, 42.03], [-10.31, 0.49, 41.89], [-8.84, 1.65, 41.86], [-10.31, 4.49, 41.06], [-8.84, 4.45, 40.09], [-8.84, 1.78, 40.0], [-10.31, 1.74, 39.03], [-8.84, 4.58, 38.23], [-10.31, 0.2, 38.2], [-10.31, 3.23, 38.06], [-8.81, 4.4, 36.3], [-0.04, 1.92, 36.24], [-10.3, 3.06, 36.15], [-8.81, 0.37, 35.36], [-10.32, 0.38, 34.48], [-10.3, 3.2, 34.32], [-0.04, 3.19, 33.35], [-10.38, 0.43, 32.66], [-0.05, 1.65, 32.53], [-0.04, 4.72, 32.5]], "largest_force_eV_per_A": 0.07}, "notes_on_the_results": {"warnings": ["Alone, the slab of SiGe has states deep in its gap, as a face that isn't fully reconstructed does. Its bare levels, the dipole and the work may therefore be far from a real surface's, and so may the line-up where the crystals hardly bond.", "The crystals have begun to react or mix, and the values include that. These atoms have lost at least half of their shortest bonds to their own crystal, and are bonded to the other: 1 O of Al₂O₃ (from Al to Si)."]}, "run_times": ["structure search with the learned potential PET-MAD and D3 (238 atoms): 966 s on 16 vCPUs (AMD EPYC).", "r²SCAN+rVV10 potentials and edges of a bulk crystal in our DFT code, 2 runs (2 to 10 atoms): 3 to 5 s each on 16 vCPUs (AMD EPYC, Intel Xeon).", "HSE06 band edges of a bulk crystal in our DFT code, 2 runs (2 to 10 atoms): 4 to 27 s each on 16 vCPUs (AMD EPYC, Intel Xeon).", "r²SCAN+rVV10 relaxation of a slab in our DFT code, 3 runs (78 to 238 atoms): 65 to 1,537 s each on 16 vCPUs (AMD EPYC).", "r²SCAN+rVV10 single point of a slab in our DFT code, 3 runs (78 to 238 atoms): 37 to 269 s each on 16 vCPUs (AMD EPYC)."]}